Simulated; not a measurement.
{"reaction": "ScCp2Cl + H → ScCp2 + HCl", "what": "Abstraction in the gas: H takes Cl from Sc.", "abbreviations": {"Cp": "cyclopentadienyl, C5H5"}, "about": "One reaction of two uncharged molecules in the gas. The first is a precursor for atomic layer or chemical vapour deposition, a fragment of one or the product of its earlier exchanges, and the other a co-reactant, etchant, by-product or radical that it may meet. Such reactions run where doses overlap, and are only analogues of those on a surface. The reaction was listed by rule, so the same pair may react faster in another way, and its molecules may never have been made. Each is taken as a monomer, though some, such as BH3 and many of Al's, dimerise. Formulas show which atoms are joined, and no multiple bonds.", "method": {"program": "PySCF 2.15.1, in Gaussian basis sets with density fitting. Elements beyond Kr have scalar-relativistic core potentials, and lighter ones no relativity.", "search": "The learned potential OrbMol-v2 searched each molecule's shapes, conformers and spins. It sought the path from random guesses with the bonds half made, and by drawing the free molecules together, and followed each saddle down on both sides. Isomers of one complex are taken to interconvert freely.", "structures": "The lowest few forms of each molecule and the lowest path's saddles were relaxed in ωB97X-D3(BJ), in def2-TZVP with def2-SVP on C and H. So were that path's intermediates, and the reactants' complex and the deepest one where the potential binds them by over 34 kJ/mol, in one whole spin. That functional also gave the harmonic vibrations (by finite differences), the dipoles, the Mayer bond orders and the Hirshfeld charges, whose free atoms are spherical, spin-restricted Hartree–Fock ones.", "energies": "Single points on those structures in def2-TZVPD, with no counterpoise correction. ωB97M-V is the main method, and each molecule has the spin that is lowest in it. Open shells are unrestricted, and so is a singlet saddle, pair's complex or molecule with a partly filled d shell, where ωB97X-D3(BJ) finds that lower. Those states were tested for stability only in that functional, from which the others start. The d⁰ molecules of Cr, Ru and Os were tested too, unless a doubt says otherwise, but are taken as open shells only where all four functionals prefer that by 8 kJ/mol or more, since exact exchange favours it. Other singlet molecules are restricted and untested. r²SCAN has no exact exchange, and usually puts barriers too low. Spin–orbit coupling is left out, but for the levels of free O, OH and halogen atoms, which are from separate first-order PBE0 runs in our DFT code.", "thermal_terms": "Ideal gases at 1 bar, of rigid rotors with unscaled harmonic vibrations, each in one conformer. The entropy of modes under about 100 cm⁻¹ is damped by Grimme's formula. All the methods share these terms.", "rates": "Transition-state theory from the free reactants over each saddle, with Eckart's tunnelling. That is in series with their meeting, as hard spheres 5 Å across, and with the products' parting, by detailed balance with such a meeting (or for a single product, with its falling apart at kT/h). They're forward rates, in the limit of high pressure, with any complex in a steady state. An error of 10 kJ/mol changes one eightfold at 300 °C. The shared entropies' error can be tenfold too, and isn't in the spread."}, "known_errors": ["Against measurements on small molecules, ωB97M-V missed three of our five marks. Its reaction enthalpies are off by 7 kJ/mol on average (8%) in 27 cases with no transition metal, which passed, and by 20 (24%) in 14 with one, which missed. Its 16 rates of abstraction are off threefold on average, which passed. Its 12 other rates are off twentyfold, and their changes between like cases by 106%, which missed. The worst are its only two of transition metals: Ti(NMe2)4 with NH3 is ten million times too slow, for no known reason, and Fe(CO)4 with H2, which changes spin, 20,000 times too fast. Its 20 activation energies are off by 7 kJ/mol (42%), which missed. In that order CCSD(T), which lacks that Ti case, is off by 6%, 16%, elevenfold, eightfold and 21%. Four more cases have no calculated rate. Nearly all the rates are of silanes and germanes, and none is of Mo, W, Ru, Rh or Ir, nor of an exchange between centres, a silylation, an addition to an oxo or a transfer of O.", "In 47 random cases with a rate, most of them small, a separate search from other random starts gave one over ten times higher in 1 (2%), by 300,000 times, and over ten times lower in 2.", "DFT refines only the potential's lowest saddle for a stage, unless that fails. "], "molecules": {"ScCp2Cl": {"spin": "singlet", "reacting_bonds": ["Sc–Cl 2.37 Å, order 1.00"], "charges_e": ["Sc +0.44"], "dipole_D": 3.62, "symmetry_number": 1}, "H": {"spin": "doublet", "dipole_D": 0.0, "symmetry_number": 1}, "ScCp2": {"spin": "doublet", "charges_e": ["Sc +0.34"], "dipole_D": 0.02, "symmetry_number": 10}, "HCl": {"spin": "singlet", "reacting_bonds": ["H–Cl 1.28 Å, order 0.99"], "dipole_D": 1.26, "symmetry_number": 1}}, "reaction_enthalpy_at_298_K_kJ_mol": {"ωB97M-V": 49.2, "PW6B95-D3(BJ)": 56.1, "PBE0-D3(BJ)": 55.4, "r²SCAN-D4": 62.1, "range": "12.9 kJ/mol, 23% of their mean size", "signs": "agree"}, "of_which_zero_point_kJ_mol": 6.4, "ωB97M-V_reaction_free_energy_at_1_bar_kJ_mol": {"100 °C": 33.8, "200 °C": 30.6, "300 °C": 27.6, "400 °C": 24.9}, "paths": [{"whole_spin": "doublet", "tries": 396, "path": "The lowest found. A lower one may exist.", "stages": [{"saddle_between": "the reactants' complex and the products' complex, by descents in DFT", "imaginary_mode_cm-1": "234i", "enthalpy_over_the_free_reactants_at_298_K_kJ_mol": {"ωB97M-V": 25.2, "PW6B95-D3(BJ)": 27.3, "PBE0-D3(BJ)": 27.7, "r²SCAN-D4": 27.7, "range": "2.5 kJ/mol, 9% of their mean size", "signs": "agree"}, "of_which_zero_point_kJ_mol": 12.2, "entropy_at_298_K_J_mol_K": -86.3, "parting": ["Sc–Cl 2.81 Å, order 0.28"], "forming": ["H–Cl 1.29 Å, order 0.92"], "charge_on_the_first_reactants_atoms_e": -0.15, "spin_on_them": 0.99, "structure_Å": "Sc 0.00 0.00 0.00; C 1.97 1.16 -0.77; H 1.95 2.25 -0.88; C 1.63 0.21 -1.77; H 1.29 0.44 -2.78; C 1.84 -1.09 -1.24; H 1.68 -2.04 -1.77; C 2.30 -0.95 0.09; H 2.54 -1.77 0.77; C 2.37 0.43 0.38; H 2.71 0.87 1.33; C -1.68 0.66 -1.66; H -1.35 1.11 -2.60; C -1.95 1.37 -0.46; H -1.90 2.45 -0.32; C -2.34 0.42 0.52; H -2.65 0.64 1.54; C -2.32 -0.87 -0.08; H -2.63 -1.82 0.38; C -1.91 -0.71 -1.43; H -1.77 -1.52 -2.15; Cl -0.06 -1.02 2.62; H -1.00 -1.65 2.01"}], "lowest_complexes_found": [{"what": "the reactants' complex", "enthalpy_over_the_free_reactants_at_298_K_kJ_mol": {"ωB97M-V": -12.2, "PW6B95-D3(BJ)": -22.2, "PBE0-D3(BJ)": -20.9, "r²SCAN-D4": -33.8, "range": "21.6 kJ/mol, 97% of their mean size", "signs": "agree"}, "entropy_at_298_K_J_mol_K": -99.5, "parting": ["Sc–Cl 2.45 Å, order 0.79"], "forming": ["H–Cl 1.95 Å, order 0.24"], "other_bonds_between_the_two": ["Sc–H 2.03 Å, order 0.43"], "charge_on_the_first_reactants_atoms_e": 0.0, "spin_on_them": 0.56}]}], "rates": {"°C": [100, 200, 300, 400], "log10_rate_constant_cm3_per_molecule_and_s": {"ωB97M-V": [-14.6, -13.7, -13.1, -12.6], "PW6B95-D3(BJ)": [-15.3, -14.0, -13.3, -12.8], "PBE0-D3(BJ)": [-15.2, -14.0, -13.3, -12.9], "r²SCAN-D4": [-16.0, -14.3, -13.4, -12.9], "range": [1.4, 0.6, 0.3, 0.3]}, "ωB97M-V_log10_chance_per_collision": [-6.0, -5.1, -4.5, -4.1], "ωB97M-V_limited_at_300_°C_by": "a saddle", "ωB97M-V_tunnelling_factor_at_the_highest_saddle": [1.0, 1.0, 1.0, 1.0]}, "run_times": ["search over shapes, conformers and spins, with the learned potential OrbMol-v2, 3 runs (2 to 22 atoms): 10 to 123 s each on 4 vCPUs (AMD EPYC, Intel Xeon).", "ωB97X-D3(BJ) relaxations and vibrations, and single points in four functionals, in PySCF, 2 runs (21 to 22 atoms): 3,565 to 3,930 s each on 8 vCPUs (AMD EPYC).", "ωB97X-D3(BJ) relaxations and vibrations, and single points in four functionals, in PySCF, 2 runs (1 to 2 atoms): 3 to 8 s each on 4 vCPUs (AMD EPYC).", "search for a reaction's path, with the learned potential OrbMol-v2, 2 runs (23 atoms): 906 to 2,254 s each on 16 vCPUs (AMD EPYC).", "ωB97X-D3(BJ) saddle search and vibrations, and single points in four functionals, in PySCF (23 atoms): 9,843 s on 8 vCPUs (AMD EPYC).", "ωB97X-D3(BJ) single points along a path, in PySCF (23 atoms): 3,171 s on 8 vCPUs (AMD EPYC).", "ωB97X-D3(BJ) relaxation of a complex, in PySCF (23 atoms): 3,195 s on 8 vCPUs (AMD EPYC).", "ωB97X-D3(BJ) relaxation of a complex, its vibrations, and single points in four functionals, in PySCF (23 atoms): 5,413 s on 8 vCPUs (AMD EPYC)."]}